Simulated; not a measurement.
{"film": "amorphous In–Zn oxide (In:Zn = 1:2)", "defect": "one Cl in place of an O", "series": "Cl atoms in place of O in amorphous In–Zn oxide (In:Zn = 1:2), from site to site", "method": "Plane-wave PAW DFT in our DFT code, at the one k-point (¼, ¼, ¼) and at the film's own fixed lattice. r²SCAN found the structures, with the middle of a smooth cutoff at 330 eV in the searches and then at 540 eV. HSE06, DD-PBE0 and HISS are single points at those structures, at 510 eV. DD-PBE0 has 1/ε∞ = 0.249 of exact exchange, by the film's calculated ε∞, and HISS is a double range-separated hybrid. An even number of electrons was relaxed without spin, and then tested for a lower magnetic state in r²SCAN, but not in the hybrids. \"HSE06, relaxed\" is no single point, but has each structure converged again in HSE06. At each charge DFT relaxed starting structures about the site. Where a first round of those gave a form of the wanted sort, with an even number of electrons, a learned potential proposed more. The lowest form of that sort was taken, which needn't be the lowest in the cell. Where hops were searched, it then settled, step by step, into any lower minimum that it reaches with its charge kept, either over less than 0.2 eV or, if that minimum is no hop away, by a way no higher than its lowest hop. The film wasn't annealed about it. At +1 it's the ion Cl⁻ at the chosen O's site, or within 2.5 Å of it. At −1, r²SCAN searched for a form that traps two further electrons on metals, of which one lies within 4.2 Å of that site or of the ion. Where there is none, or the level (+1/−1) lies over the conduction edge, it's a shallow donor as far as this search shows, and any such trap is at most metastable. Its starts had the ion at or beside its site, so that form and level are for an ion that has had no time to diffuse away. Parting into a neutral vacancy and a distant ion is often lower, and is estimated apart, where both were calculated. That adds the vacancy's formation energy to that of the added ion that is its cell's lowest in r²SCAN, with no interaction or barrier. Charge 0 wasn't searched, since all three traps of one electron that we tested gave it to the band in a larger cell. A hop moves the defect by over 1.5 Å, or changes which anions are bonded to each other. It keeps its charge all the way, and in r²SCAN has a barrier back of at least 0.15 eV. Ways on which the charge leaves for a band weren't aimed at, and don't count. A move of under 2.5 Å counts only if the ion both loses a metal and gains one. Changing places with an O was hardly searched. A hop may only cross the void that it's in, and leaving that can take several times as much, so the lowest doesn't show how mobile it is. Its hops were aimed at places between the film's atoms. Most leave its own site vacant, though an O may move in. Those by way of a second vacancy, which may be far lower, weren't searched. A hop's barrier is r²SCAN's highest saddle over the start, with no zero-point energy or correction for images. Where it has several, those within 0.1 eV of that one were tested too, and some lower ones, as where its prefactor is large. Its rate adds the waiting time over any of them that lengthens the wait by a quarter or more in some method. An untested one may still be the slowest. A rate is along that one way, and counts no time in any minimum but the start. A hop's end may fall further. A single hop may be undone, so these aren't the activation energies of diffusion. Climbing-image nudged elastic bands (NEBs) ran towards the likeliest neighbouring minima. A saddle was sought at each hump, and any that converged was relaxed down both sides, until saddles, or NEBs with no hump, joined the two ends, or a few rounds had run. The lowest hops found are given, with each sort of end in turn. Rates are from harmonic transition-state theory with quantum modes and no thermal expansion, times Skodje and Truhlar's tunnelling factor for a parabolic barrier. A prefactor is one saddle's rate divided by exp(−barrier/kT), so it includes the zero-point energy, which the barrier leaves out. Every method's rate has r²SCAN's prefactor, in which any other mode within 15 cm⁻¹ of zero counts as 15. The modes are the whole cell's, at the lower cutoff. Structures and charges are r²SCAN's. A way that was still unjoined after a few rounds of NEBs was dropped, unless those put it under every joined hop, in which case more were run. In, Ga and Zn count as bonded to O, F or N within 2.65, 2.35 and 2.5 Å, and to Cl within 0.35 more. Two anions are bonded within 2.1 Å, or 2.3 with Cl. A metal's count of O leaves out an added O₂. Its bond to O is broken or made if it passes that length by 0.15 Å on both sides.", "film's_making": "The film is modelled by 7 cubic, periodic and stoichiometric cells of 156 atoms, with no surface and no hydrogen of their own. A learned potential cooled each from a melt, at 10 K/ps from 1,900 to 700 K, at no pressure. 1 more of this film's cells was dropped for beginning to crystallise. r²SCAN relaxed the cells to zero pressure, though a cube keeps a shear stress of about 1 GPa, and aged them: it put a vacancy (neutral, and +2) or a proton at each O, or a hydride beside each metal atom, relaxed, undid that and relaxed again, and kept any form that was over 0.04 eV lower with no O–O or metal–metal bond. A wider search can still find lower ones. A sputtered or ALD film isn't made so, and its structure may differ.", "known_errors": "At 14 sites of seven such defects in two compositions, r²SCAN's search was repeated with about twice the starts and paths. Two, of F and Cl in an O's place, found lower starts and hadn't ended. Of the others' 14 lowest barriers, eight stayed within 0.05 eV, and six fell, by 3 to 23%, so a lower hop is often missed. Converged again in cells four times as large, in r²SCAN at the lower cutoff, 13 barriers moved by 0.06 eV (root mean square; 4% of their mean), and one of them by about 20%. Another, which moves 26 atoms, didn't converge there. At the same structures, 94 r²SCAN barriers, none of them O₂'s, differed in VASP by 0.05 eV (root mean square; 4% of their mean), and the oxide ion's by 9%. Against the RPA at the same structures, 131 barriers of F, Cl, N₂ and the oxide ion differed by 8% in r²SCAN, 4% in HSE06, 5% in DD-PBE0 and 14% in HISS (root mean squares, over their mean of 1.3 eV). These defects' prefactors weren't tested, and nor was the harmonic approximation.", "lab_check": "We know of no measured barrier or rate that is surely this defect's, so these values are unchecked.", "cell": {"atoms": "In24 Zn48 O84", "side_Å": 12.61, "film's_density_g/cm³": 6.17}, "site": "cell 6, site 146 (In2Zn2), an O that was chosen at random, apart from its cell's others", "charges": [{"charge": "+1", "start": {"it_is": "a chloride ion", "its_anions": [{"atom": "Cl", "its_metals_(and_how_many_O_each_has)": "Zn at 2.33 Å (4 O), Zn at 2.59 Å (5 O), In at 2.72 Å (5 O)", "Bader_charge_e": -0.68}]}, "search": "18 relaxations at neighbouring places, 16 NEBs and 6 saddles, some of which may be the same", "hops": [{"hop": "Cl moves to another place", "its_move_Å": 2.7, "its_metals": {"kept": "InZn", "lost": "Zn", "gained": "Zn"}, "from_its_site_at_the_start_and_the_end_Å": [0.5, 3.0], "an_O_ends_within_1_Å_of_where_it_was": false, "saddles_on_the_way": 3, "at_the_highest": "a rearrangement on the way", "film's_change": {"furthest_move": "O by 2.80 Å", "move_over_0.5_Å": "3 O, 1 Cl and 1 Zn", "bonds_broken": "1 In–O and 3 Zn–O", "bonds_made": "2 In–O and 4 Zn–O"}, "saddle": {"its_unstable_mode_moves_most": "O", "its_anions": [{"atom": "Cl", "its_metals_(and_how_many_O_each_has)": "Zn at 2.38 Å (3 O), In at 2.55 Å (4 O), Zn at 2.59 Å (4 O)", "Bader_charge_e": -0.66}], "moving_O's_metals": "Zn at 2.04 Å (4 O), In at 2.09 Å (5 O), In at 2.12 Å (5 O)", "atoms_within_3.5_Å_of_the_moving_O_xyz": "O 0.00 0.00 0.00; Zn 1.16 -1.37 -0.98; In 1.58 1.37 -0.15; In -2.06 -0.41 0.27; O 1.98 -1.77 0.72; O -2.26 1.73 0.37; O 2.59 -0.07 -1.36; O -2.25 -0.87 -1.74; In 0.47 -2.22 1.99; O -1.66 -1.90 1.76; Zn -0.90 -0.16 -3.06; O 0.22 -1.96 -2.57; O 1.12 2.86 1.24; In -0.91 2.91 1.46", "imaginary_wavenumber_cm⁻¹": 60}, "end": {"it_is": "a chloride ion", "its_anions": [{"atom": "Cl", "its_metals_(and_how_many_O_each_has)": "Zn at 2.41 Å (3 O), In at 2.53 Å (4 O), Zn at 2.77 Å (4 O)", "Bader_charge_e": -0.66}]}, "end_over_the_start_eV": {"r²SCAN": 1.33, "HSE06": 1.29, "DD-PBE0": 1.29, "HISS": 1.21, "HSE06, relaxed": 1.29}, "barrier_eV": {"r²SCAN": 1.75, "HSE06": 1.72, "DD-PBE0": 1.72, "HISS": 1.63, "HSE06, relaxed": 1.74}, "barrier's_range_across_methods": {"eV": 0.12, "percent_of_their_mean": 7}, "zero-point_change_eV": 0.07, "rates": {"100 °C": {"prefactor_THz": 0.11, "log10_of_the_rate_per_second": {"r²SCAN": -12.6, "HSE06": -12.3, "DD-PBE0": -12.3, "HISS": -10.9, "HSE06, relaxed": -12.4}, "range_in_decades": 1.7}, "250 °C": {"prefactor_THz": 0.15, "log10_of_the_rate_per_second": {"r²SCAN": -5.7, "HSE06": -5.5, "DD-PBE0": -5.4, "HISS": -4.5, "HSE06, relaxed": -5.6}, "range_in_decades": 1.2}, "400 °C": {"prefactor_THz": 0.17, "log10_of_the_rate_per_second": {"r²SCAN": -1.9, "HSE06": -1.7, "DD-PBE0": -1.7, "HISS": -1.0, "HSE06, relaxed": -1.8}, "range_in_decades": 0.9}}}], "barriers_of_the_other_hops_that_were_found,_in_r²SCAN_at_the_lower_cutoff_eV": [3.37]}], "note_on_the_runs": "A run of rough relaxations has up to four, with the time of all and the steps of the longest.", "run_times": ["rough r²SCAN relaxations of a search, in our DFT code, 5 runs (156 atoms): 512 to 3,023 s each on 4 vCPUs (AMD EPYC, Intel Xeon).", "rough r²SCAN bands, with their saddles and descents, in our DFT code, 16 runs (156 atoms): 192 to 2,205 s each on 4 vCPUs (AMD EPYC, AMD EPYC 9755, Intel Xeon).", "r²SCAN saddle search and single point, in our DFT code (156 atoms): 276 s on 8 vCPUs (AMD EPYC 9755).", "single points in HSE06, DD-PBE0, HISS, with the search for lower states, in our DFT code, 2 runs (156 atoms): 36 to 60 s each on one H100.", "HSE06 saddle search and single point, in our DFT code (156 atoms): 28 s on one H100.", "r²SCAN relaxation and single point, in our DFT code (156 atoms): 196 s on 8 vCPUs (AMD EPYC 9755).", "HSE06 relaxation and single point, in our DFT code (156 atoms): 23 s on one H100.", "the whole cell's rough r²SCAN force constants, by finite differences, in our DFT code, 3 runs (156 atoms): 165 to 177 s each on one H100.", "single points in r²SCAN, HSE06, DD-PBE0, HISS, with the search for lower states, in our DFT code, 2 runs (156 atoms): 43 to 53 s each on one H100."]}